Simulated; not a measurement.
{"property": "cleavage with guests", "host": "MoSi2", "host_structure": "C11b", "plane": "(0 0 1)", "guest": "Mn on Mo sites", "coverage": "2.44 per nm², which is 1 in 4 of the plane's own cells", "series": ["The cleavage of C11b MoSi2 on (0 0 1), with guests on Mo sites, 1 in 4 cells", "The cleavage of C11b MoSi2 on (0 0 1), with Mn on Mo sites"], "definition": "The guests lie in an ordered sheet at the cut. The work of separation is the energy to part the crystal at a cut, per unit area, and so is the sum of the two new faces' energies. The rigid one moves the two sides apart with no atom relaxed, and the traction is its slope with the opening. The relaxed work's change for each guest is the guest's energy on the new face less that in the crystal, which is the segregation energy in Rice and Wang's theory of embrittlement. A negative one weakens the crystal. The number of guests is fixed, as in a fast fracture, and every cell is neutral. The relaxed work takes them from their lowest form in the crystal to their lowest on a face, and the rigid one parts the crystal as it has relaxed around them. The rigid values are those of one cut. The cut one layer further along, or one that leaves the guests on the other half, can be weaker. Other defects of the same atoms in the crystal, such as an interstitial guest beside a vacancy, weren't searched, and may be lower. The z axis is the plane's normal, so a slab's upper face is (0 0 1).", "method": "r²SCAN in VASP 6.6.1 (a patched build), on 36 sites that are 11.7 Å thick, in a cell of 6.40 × 6.40 Å, with about 12.5 Å of vacuum once they're apart. The learned potential PET-MAD ranked the plane's cuts, of which r²SCAN's lowest was taken, and searched the clean faces for a reconstruction in this cell. It then relaxed the guest from the faces' outermost Mo sites, and from each sort of Mo site in the crystal, in 22 relaxations. r²SCAN relaxed the lowest forms, and every value and structure here is DFT's. In the crystal the plane's lattice and the cell's lean were held, and its height relaxed on the coarser mesh, so the traction at no opening isn't quite zero. The guest started from 10.5 and 3.5 μB, which VASP spreads over all its valence electrons, so that its d shell gets under half. In the guest's relaxations, the host's own atoms were given moments only on a face whose clean form has some. Proposed forms in which a layer peels off were left out, since in a metastable crystal they begin another phase. So were clean faces on which the search's heat or hard shakes had put an atom on another element's site, or sunk one metal below another, which takes diffusion. The slab's middle, with 12 of its atoms, was held as in the crystal. The rest was relaxed on 16 k-points, and the energy is on 49 k-points, with Methfessel–Paxton smearing of 0.2 eV and, where its faces differ, a dipole correction. A relaxation had that only if the slab has a gap and its two vacuum levels differ by over 1 eV. The closed cell has the same points in the plane, and its cut was opened by lengthening its third vector, with fewer points along that as it opens, which can move the curve's tail by up to 3% of the work. All values are from plane waves to 600 eV and the PAW datasets Mo_sv_GW, Si and Mn_sv_GW. Stresses were corrected for the basis's Pulay stress. Moments, parallel on each face, were tried on any d elements among the atoms that lose bonds. A magnetic state is given if it's over 4 meV lower, so where moments are just setting in, a traction can be too high by a few per cent of the peak. PBEsol, RPBE and r²SCAN+rVV10 repeated the key energies, and the traction at r²SCAN's peak, as single points on its structures, strained to their own lattices, but for r²SCAN+rVV10, which is on r²SCAN's. The other functionals had the starting moments of r²SCAN's magnetic states, and tried no others. Bader's charges are from critic2. Neighbours are listed out to 3.14 Å, or to 1.22 times the nearest one's distance if that is more, and gaps are those on the k-mesh. There is no spin–orbit coupling, zero-point motion or temperature.", "known_errors": "Values of this sort haven't been checked against measurements. In a few tests, a finer k-mesh, a thicker slab or single points in a second code, our DFT code, moved a guest's change in the relaxed work by about 0.01 eV, or under 1% of its cell's work. A harder search of 9 random cases moved none by over 0.01 eV. Those forms are included, but a face, or a guest on a site, may have a lower one too. The changes in the rigid work and the traction depend far more on the guest's form, and on how it lies to the cut: with N in AlN, two equally low forms give the first as 0.0 and −1.0 eV. ", "doubts": ["Some of these results are doubtful; see the notes after them."], "change_in_the_relaxed_work_eV_per_guest": {"r2SCAN": -0.61, "PBEsol": -0.52, "RPBE": -0.49, "r2SCAN+rVV10": -0.62}, "agreement_on_that_change": "The methods agree on the sign. They span 0.13 eV, or 23% of their mean size.", "change_in_the_relaxed_work_percent": {"r2SCAN": -4.9, "PBEsol": -3.9, "RPBE": -4.4, "r2SCAN+rVV10": -4.5}, "change_in_the_rigid_work_eV_per_guest": {"r2SCAN": -0.55, "PBEsol": -0.38, "RPBE": -0.4, "r2SCAN+rVV10": -0.56}, "change_in_the_peak_traction_percent": {"r2SCAN": -3.3, "PBEsol": -2.4, "RPBE": -3.0, "r2SCAN+rVV10": -3.3}, "agreement_on_the_traction's_change": "The methods agree on the sign. They span 0.9 percentage points, or 30% of their mean size.", "relaxed_work_of_separation_J_per_m2": {"with_guests": {"r2SCAN": 4.69, "PBEsol": 5.07, "RPBE": 4.16, "r2SCAN+rVV10": 5.23}, "clean": {"r2SCAN": 4.93, "PBEsol": 5.27, "RPBE": 4.35, "r2SCAN+rVV10": 5.48}}, "peak_traction_GPa": {"with_guests": {"r2SCAN": 34.2, "PBEsol": 35.0, "RPBE": 31.2, "r2SCAN+rVV10": 35.2}, "clean": {"r2SCAN": 35.4, "PBEsol": 35.8, "RPBE": 32.2, "r2SCAN+rVV10": 36.3}}, "cut": {"bonds_broken_in_the_cell": "8 Mo–Si of 2.62 Å, 16 Si–Si of 2.63 Å", "outermost_atoms": "4 Si on both faces", "gap_between_its_atomic_planes_ang": 1.33}, "perfect_crystal_r2SCAN": {"space_group": "I4/mmm (139)", "conventional_cell_to_which_the_indices_refer": {"a_ang": 3.202, "c_ang": 7.817}, "atoms": [{"element": "Si", "neighbours_ang": "1 Si at 2.575, 4 Mo at 2.605, 1 Mo at 2.621, 4 Si at 2.628", "bader_charge_e": -0.05}, {"element": "Mo", "neighbours_ang": "8 Si at 2.605, 2 Si at 2.621", "bader_charge_e": 0.09}]}, "guest_in_the_crystal_r2SCAN": {"distance_from_the_cut's_middle_ang": 1.93, "neighbours_ang": "8 Si at 2.567, 2 Si at 2.578", "bader_charge_e": 0.14, "moment_muB": 1.19, "expansion_along_the_normal_ang": -0.06, "starts_on_the_coarser_mesh": [{"start": "one of the search's, from 10.5 μB on the guest", "ended": "as the one given"}, {"start": "one of the search's, from 3.5 μB on the guest", "energy_eV": 0.0}], "structure": {"cell_ang": [[6.404, 0.0, 0.0], [0.0, 6.404, 0.0], [-1.601, -1.601, 11.662]], "atoms_ang": ["Si 0.000 0.000 0.649", "Mo 1.595 -1.607 1.931", "Si 0.001 -0.001 3.223", "Si 1.602 -1.600 4.559", "Mo 3.208 -3.208 5.842", "Si 1.601 -1.601 7.126", "Si 3.223 -3.223 8.455", "Si 3.223 -3.223 10.981", "Si 0.000 3.202 0.634", "Mo 1.595 1.607 1.932", "Si 0.000 3.202 3.223", "Si 1.602 1.600 4.552", "Mo 3.208 0.006 5.843", "Si 1.601 1.601 7.126", "Si 3.223 0.021 8.455", "Mo 4.803 -1.601 9.718", "Si 3.223 0.021 10.981", "Si 3.202 0.000 0.649", "Mo 4.809 -1.607 1.932", "Si 3.202 -0.001 3.216", "Si 4.802 -1.600 4.552", "Mo 6.398 -3.208 5.841", "Si 4.803 -1.601 7.126", "Si 6.383 -3.223 8.455", "Mo 8.005 -4.803 9.718", "Si 6.383 -3.223 10.981", "Si 3.202 3.202 0.649", "Mo 4.809 1.607 1.933", "Si 3.201 3.203 3.223", "Si 4.803 1.601 4.552", "Mo 6.398 0.006 5.842", "Si 4.803 1.601 7.140", "Si 6.383 0.021 8.455", "Mo 8.005 -1.601 9.718", "Si 6.383 0.021 10.981", "Mn 4.803 -4.803 9.718"]}}, "guest_on_a_face_r2SCAN": {"face": "upper", "height_over_the_host's_outermost_atom_ang": -1.41, "neighbours_ang": "1 Si at 2.367, 4 Si at 2.461, 4 Si at 2.501", "bader_charge_e": -0.02, "moment_muB": 1.51, "work_function_eV": {"upper_face": 4.74, "lower_face": 4.6}, "moment_muB_per_cell": 2.66, "starts_on_the_coarser_mesh": [{"start": "one of the search's, from 10.5 μB on the guest", "ended": "as the one given"}, {"start": "one of the search's, from 3.5 μB on the guest", "energy_eV": 0.0}], "structure": {"cell_ang": [[6.404, 0.0, 0.0], [0.0, 6.404, 0.0], [0.0, 0.0, 22.9]], "atoms_ang": ["Si 0.000 0.001 6.364", "Mo 1.602 -1.601 7.567", "Si 0.002 -0.001 8.851", "Si 1.602 -1.601 10.159", "Mo 3.203 -3.202 11.446", "Si 1.602 -1.601 12.734", "Si 3.201 -3.200 14.045", "Si 3.380 -3.379 16.514", "Si 0.000 3.201 6.364", "Mo 1.602 1.601 7.567", "Si 0.002 3.203 8.851", "Si 1.602 1.601 10.159", "Mo 3.203 0.000 11.446", "Si 1.602 1.601 12.734", "Si 3.201 -0.002 14.045", "Mo 4.804 -1.601 15.347", "Si 3.380 0.176 16.514", "Si 3.205 0.001 6.364", "Mo 4.804 -1.601 7.567", "Si 3.203 -0.001 8.851", "Si 4.804 -1.601 10.159", "Mo 6.405 -3.202 11.446", "Si 4.804 -1.601 12.734", "Si 6.408 -3.200 14.045", "Mo 8.006 -4.803 15.347", "Si 6.229 -3.379 16.514", "Si 3.205 3.201 6.364", "Mo 4.804 1.601 7.571", "Si 3.203 3.203 8.851", "Si 4.804 1.601 10.159", "Mo 6.405 0.000 11.446", "Si 4.804 1.601 12.734", "Si 6.408 -0.002 14.045", "Mo 8.006 -1.601 15.345", "Si 6.229 0.176 16.514", "Mn 4.804 -4.803 15.101"]}}, "clean_slab_r2SCAN": {"work_function_eV": 4.6, "largest_move_from_the_crystal's_sites_ang": 0.11}, "rigid_opening_with_guests_r2SCAN": {"columns": ["opening_ang", "energy_J_per_m2", "traction_GPa", "largest_moment_muB"], "rows": ["0 | 0.0 | -0.21 | 1.19", "0.25 | 0.393 | 27.0 | 1.35", "0.45 | 1.015 | 33.6 | 1.51", "0.55 | 1.356 | 34.2 | 1.61", "0.65 | 1.696 | 33.7 | 1.7", "0.9 | 2.498 | 30.0 | 1.86", "1.4 | 3.694 | 16.8 | 2.52", "2.2 | 4.467 | 5.0 | 2.75", "apart | 4.824 | – | 2.82"]}, "rigid_opening_clean_r2SCAN": {"columns": ["opening_ang", "energy_J_per_m2", "traction_GPa"], "rows": ["0 | 0.0 | 0.0", "0.25 | 0.401 | 27.4", "0.45 | 1.034 | 34.5", "0.58 | 1.489 | 35.4", "0.65 | 1.736 | 35.1", "0.9 | 2.577 | 31.8", "1.4 | 3.857 | 18.7", "2.2 | 4.687 | 5.09", "apart | 5.039 | –"]}, "notes_on_the_results": {"doubts": ["From either of two starts, a single point for PBEsol's value kept under half the moments of the state that it repeats, so it may be another magnetic state's.", "From either of two starts, a single point for RPBE's value kept under half the moments of the state that it repeats, so it may be another magnetic state's."]}, "run_times": ["r²SCAN relaxation of the crystal, in VASP (3 atoms): 440 s on 16 vCPUs (AMD EPYC).", "a search of cuts and their faces on the learned potential PET-MAD (9 atoms): 59 s on 16 vCPUs (Intel Xeon).", "r²SCAN relaxation of a slab, in VASP (9 atoms): 159 s on 16 vCPUs (Intel Xeon).", "r²SCAN trial of moments, in VASP (9 atoms): 284 s on 16 vCPUs (AMD EPYC).", "r²SCAN relaxation of a slab, from a shake, in VASP (9 atoms): 330 s on 16 vCPUs (AMD EPYC).", "a search of faces in a wider cell on the learned potential PET-MAD (36 atoms): 459 s on 16 vCPUs (AMD EPYC).", "r²SCAN relaxation of a slab, in VASP, 3 runs (36 atoms): 299 to 6,528 s each on 32 vCPUs (AMD EPYC, Intel Xeon).", "r²SCAN trial of moments, in VASP (36 atoms): 1,728 s on 32 vCPUs (AMD EPYC).", "r²SCAN relaxation of a slab, from a shake, in VASP (36 atoms): 1,895 s on 32 vCPUs (AMD EPYC).", "a search of a guest's sites on the learned potential PET-MAD (36 atoms): 74 s on 16 vCPUs (Intel Xeon).", "r²SCAN single point of the closed cell, in VASP, 3 runs (36 atoms): 225 to 1,949 s each on 32 vCPUs (AMD EPYC, Intel Xeon).", "r²SCAN single point of a slab, in VASP, 4 runs (36 atoms): 482 to 5,531 s each on 32 vCPUs (AMD EPYC, Intel Xeon).", "r²SCAN single point of a partly opened cut, in VASP, 14 runs (36 atoms): 621 to 2,493 s each on 32 vCPUs (AMD EPYC, Intel Xeon).", "PBEsol relaxation of the crystal, in VASP (3 atoms): 74 s on 16 vCPUs (AMD EPYC).", "PBEsol single point of the closed cell, in VASP, 3 runs (36 atoms): 348 to 1,705 s each on 32 vCPUs (AMD EPYC, Intel Xeon).", "PBEsol single point of a slab, in VASP, 6 runs (36 atoms): 273 to 1,534 s each on 32 vCPUs (AMD EPYC, Intel Xeon).", "PBEsol single point of a partly opened cut, in VASP, 3 runs (36 atoms): 374 to 2,190 s each on 32 vCPUs (AMD EPYC, Intel Xeon).", "RPBE relaxation of the crystal, in VASP (3 atoms): 117 s on 16 vCPUs (AMD EPYC).", "RPBE single point of the closed cell, in VASP, 3 runs (36 atoms): 337 to 1,628 s each on 32 vCPUs (AMD EPYC).", "RPBE single point of a slab, in VASP, 6 runs (36 atoms): 384 to 1,705 s each on 32 vCPUs (AMD EPYC, Intel Xeon).", "RPBE single point of a partly opened cut, in VASP, 3 runs (36 atoms): 376 to 1,598 s each on 32 vCPUs (AMD EPYC, Intel Xeon).", "r²SCAN+rVV10 single point of the closed cell, in VASP, 2 runs (36 atoms): 371 to 1,644 s each on 32 vCPUs (AMD EPYC).", "r²SCAN+rVV10 single point of a slab, in VASP, 4 runs (36 atoms): 496 to 1,946 s each on 32 vCPUs (AMD EPYC).", "r²SCAN+rVV10 single point of a partly opened cut, in VASP, 2 runs (36 atoms): 942 to 1,878 s each on 32 vCPUs (AMD EPYC).", "r²SCAN relaxation of the crystal with its guest, in VASP, 2 runs (36 atoms): 1,525 to 1,645 s each on 32 vCPUs (AMD EPYC, Intel Xeon)."]}